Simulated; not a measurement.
{"series": "Adsorption of the hydrides of Si, P, S and Cl on Ru(0001), with a quarter layer of O in hcp hollows (2×2), beyond DFT", "what_changes": "the element", "about": "These values are gathered from the members' own records, and the series may have further members that aren't given here. A pair of members is compared in the methods that have both. The methods disagree on it if two put it in opposite orders, each by more than any stated margin, and it's otherwise too close to tell if one is within that margin. Signs are counted likewise. A percentage is null where the mean size is within the margin. Agreement between methods doesn't show that they're right.", "quantities": [{"quantity": "adsorption energy, in eV", "methods_and_checks": ["Plane-wave PAW DFT, with one adsorbate in a periodic slab's cell. A learned potential proposed the poses, r²SCAN+rVV10 relaxed the best, and the other functionals took its lowest structure, which they relaxed again on metals and left as it was elsewhere, so another form may be lower in them. Each value is for the lowest structure found in which the adsorbate stays whole, counted from the clean slab and the free adsorbate, and is negative for binding. A member that reacted in every start, or in effect in its lowest structure, is missing. Reactions weren't searched for and no barrier was calculated, so a member with no remark on a lower product may be only metastable too. Members can also differ in their cell, as each one's coverage shows, and unlike surfaces in their slab's thickness and in how fully they're ended. The methods beyond DFT are single points on r²SCAN+rVV10's structures. The RPA takes the whole slab and PBEsol's orbitals, and rSE adds renormalised single excitations. A CCSD(T)-corrected value is RPA+rSE's on the slab, or failing that r²SCAN+rVV10's, plus CCSD(T)'s difference from it on a capped cluster."], "members": [{"member": "H2S", "note": "1.0 per nm²; S bonded to the surface's Ru at 2.39 Å; in r²SCAN+rVV10 its class is unchecked against measurements; in RPA its class is unchecked against measurements", "RPA": -1.16, "r²SCAN+rVV10": -1.41, "rev-vdW-DF2": -1.29, "vdW-DF2": -0.88, "RPBE": -0.63}, {"member": "HCl", "note": "1.0 per nm²; Cl bonded to the surface's Ru at 2.56 Å, hydrogen-bonded; the search also met a lower product of a reaction, at -1.74 eV in r²SCAN+rVV10; in r²SCAN+rVV10 its class is unchecked against measurements; in RPA its class is unchecked against measurements", "RPA": -0.51, "r²SCAN+rVV10": -0.74, "rev-vdW-DF2": -0.62, "vdW-DF2": -0.4, "RPBE": -0.08}], "agreement": {"margin": 0.05, "all methods": {"on_each_member's_sign": {"agree": 2, "disagree": 0}, "on_each_pair's_order": {"agree": 1, "disagree": 0}}, "r²SCAN+rVV10 against RPA": {"on_each_member's_sign": {"agree": 2, "disagree": 0}, "on_each_pair's_order": {"agree": 1, "disagree": 0}, "mean_difference": -0.24, "mean_absolute_difference_as_percent_of_the_mean_size": 28.7, "mean_absolute_difference_in_changes_between_members_as_percent_of_their_mean_size": 3.1}, "rev-vdW-DF2 against RPA": {"on_each_member's_sign": {"agree": 2, "disagree": 0}, "on_each_pair's_order": {"agree": 1, "disagree": 0}, "mean_difference": -0.12, "mean_absolute_difference_as_percent_of_the_mean_size": 14.4, "mean_absolute_difference_in_changes_between_members_as_percent_of_their_mean_size": 3.1}, "vdW-DF2 against RPA": {"on_each_member's_sign": {"agree": 2, "disagree": 0}, "on_each_pair's_order": {"agree": 1, "disagree": 0}, "mean_difference": 0.195, "mean_absolute_difference_as_percent_of_the_mean_size": 23.4, "mean_absolute_difference_in_changes_between_members_as_percent_of_their_mean_size": 26.2}, "RPBE against RPA": {"on_each_member's_sign": {"agree": 2, "disagree": 0}, "on_each_pair's_order": {"agree": 1, "disagree": 0}, "mean_difference": 0.48, "mean_absolute_difference_as_percent_of_the_mean_size": 57.5, "mean_absolute_difference_in_changes_between_members_as_percent_of_their_mean_size": 15.4}}}]}